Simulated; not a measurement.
{"formula": "Ca2Ru7B8", "space_group": "P4_2/m", "property": "orbital make-up of the electronic states", "method": {"name": "r²SCAN, with Löwdin's projections of the states", "program": "our DFT code", "known_error": "In our tests on 61 crystals, our DFT code and VASP agreed within 0.05 eV on a centre and 1 point on a share nine times in ten, but another choice of orbitals often changes a share by 10 to 60% of itself, and typically moves a centre by 0.1 eV, or by 0.3 for an early metal's d and 0.7 for a metal's p."}, "notes": ["Our DFT code projects the states on free atoms' orbitals, made orthogonal by Löwdin's method, and our own script averages over energy, so counts and shares are approximate.", "A shell's centre is the mean energy of the middle 80% of its filled states, over all its element's atoms, and its marks are the means around their 10% and 90% points. Its count includes its share of the bonds, so a formally empty shell has one too.", "Energies are from the Fermi level, and states are counted down to −12 eV, or −17 for B 2p. A shell may have gaps between its marks, so its centre is a mean and needn't be a level. Weight in a distant band can pull a mark far out, and the centre too.", "Densities of states are of both spins, and are converged to about 5%, except beside narrow peaks and in dips. Those at the Fermi level are averaged over about 0.1 eV, so beside a steep edge they take in its tail.", "The rest of the states lies in shells that aren't named, such as most elements' outer s, or in no orbital, as between the atoms. Most metals' empty p shells aren't projected on, so their neighbours' counts and shares take in part of that weight.", "The empty d shell of Ca is projected on for the shares, and not for the counts.", "The d shell of Ca is wide enough to take in part of the neighbours' states, so its weight at the Fermi level can be too high."], "structure": {"cell": {"a": 6.401, "c": 10.034}, "sites": [["Ca", "4j", 0.1139, 0.2666, 0], ["Ru", "2e", 0, 0, 0.25], ["Ru", "4j", 0.4059, 0.7117, 0], ["Ru", "8k", 0.2049, 0.6064, 0.2559], ["B", "4h", 0.5, 0.5, 0.159], ["B", "4i", 0, 0.5, 0.4116], ["B", "8k", 0.1021, 0.2729, 0.3324]], "relaxed_in": "r²SCAN", "starting_structure": "a guess, made by putting other elements into another crystal's structure, and relaxing or resizing it with learned potentials"}, "values": {"filled_shells": {"Ru 4d": {"electrons_per_atom": 7.2, "centre_eV": -2.99, "lower_mark_eV": -6.3, "upper_mark_eV": -0.8}, "B 2p": {"electrons_per_atom": 2.4, "centre_eV": -4.71, "lower_mark_eV": -8.8, "upper_mark_eV": -1.8}}, "states_at_the_fermi_level_per_eV_per_atom": 0.29, "mean_states_per_eV_per_atom_in_ranges_from_the_fermi_level": {"−1.5 to 0 eV": 0.64, "−0.3 to 0 eV": 0.34, "0 to 0.3 eV": 0.25, "0 to 1.5 eV": 0.29}, "shares_at_the_fermi_level_percent": {"Ru 4d": 71, "B 2p": 15, "Ca 3d": 5, "the rest": 8}, "states_at_the_fermi_level_per_eV_per_atom_of_its_element": {"Ca 3d": 0.13, "Ru 4d": 0.49, "B 2p": 0.093}}, "ground_state": {"method": "r²SCAN", "program": "our DFT code", "energy_above_hull_meV_per_atom": 0, "magnetic_order": "none"}, "notes_on_the_results": {"notes": ["Within 1.5 eV of the Fermi level the density of states, per eV and atom and averaged over about 0.1 eV, is highest (1.00) at −1.20 eV. It stays above half of that from −2.43 to −0.33 eV, which reaches beyond those 1.5 eV. Within 1.5 eV of the Fermi level it is lowest (0.14) at +0.50 eV."]}, "run_times": {"this_property": ["Our DFT code, r²SCAN single point with density of states, 2 runs (34 atoms, 144 k-points, 700-point k-mesh for the density of states): 98 s to 2.5 min each on 16 vCPUs (Intel Xeon).", "Of these, the runs added for the analysis of the shells (methods run: r²SCAN) used 40 vCPU-minutes.", "Of these, the runs added for the analysis of the Fermi level (methods run: r²SCAN) used 26 vCPU-minutes.", "A calculation may also rest on runs that weren't added for it."]}}